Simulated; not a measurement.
{"series": "Thermal ALD on Rh(211) from Rh(MeCp)(chd)", "what_changes": "the co-reactant", "about": "These values are gathered from the members' own records, and the series may have further members that aren't given here. A pair of members is compared in the methods that have both. The methods disagree on it if two put it in opposite orders, each by more than any stated margin, and it's otherwise too close to tell if one is within that margin. Signs are counted likewise. A percentage is null where the mean size is within the margin. Agreement between methods doesn't show that they're right.", "quantities": [{"quantity": "the lowest temperature at which the film grows, limited or not, in K", "methods_and_checks": ["Our own mean-field simulations of thermal ALD on one face of the film, every 25 °C from 50 to 650 °C, with rate constants from plane-wave DFT: rev-vdW-DF2's structures and vibrations, and each functional's single points. Doses are 10 Pa of the precursor for 2 s and 100 Pa of each co-reactant for 10 s. optB88-vdW is close kin to rev-vdW-DF2, and RPBE has no dispersion, which can give a molecule a false barrier to landing. The model has only the film's own surface and buries free carbon only where a quantity says so, so it can miss the decomposition that ends a real window. It assumes that by-products never return, so that an uphill cycle can run, that a dose of Si or B limits itself, and that just one layer of a compound film can react in a cycle, and mixes freely. It also assumes that H and a co-reactant's own species don't crowd the precursor's, though in DFT's layers they do. Many windows rest on that, so a note gives rev-vdW-DF2's value with shared crowding where it differs. Each cycle has its own list of steps, whose choice can change a carbon-bearing precursor's growth hundreds of times, and decide whether there is any. A full layer can jam, since a step's products need their whole size in it, which can give a false lack of growth. Growth can be very sensitive to those sizes: making one residue 7% smaller cut one cycle's a hundredfold, and giving fragments that differ only in H their own sizes, in place of one, moved some onsets by over 200 K, in several functionals alike. Growth counts as the film's where it's near its composition, the precursor doesn't go on depositing with its residues, and no one foreign solid stays favoured, with over one atom a nm² of its foreign elements on the face, through all the doses (in unlimited growth, the precursor's) of the last cycle, or of most of the last ones where they swing. One usually is after some dose, so a real film may be impure. Growth doesn't count as self-limited where a longer dose of the precursor, or of a co-reactant with Al or Zn, was found to raise the deposit steeply, to several layers. All four functionals put every checked deposition from a halide, a carbonyl or RuO4 too far uphill, by about half of its enthalpy's mean size, so a lack of growth, or etching, may be false even where they agree. This model missed our pass mark against published processes (70% of each outcome right, and temperatures within 50 K, better than guessing their median and 75% in order). So did an earlier version, whose cases guided its changes. It ran at its own doses, on flat faces, and is fitted to no case, but wasn't built blind to any. Growth counted, self-limited or not, at any temperature that the paper tried, unless one foreign solid stayed favoured. The figures are rev-vdW-DF2's. Its new cases are too few for a pass. Of 6 processes that grew the metal, it grew it in 3, but all of those are just old cases with one more dose. In 6 that grew an oxide or a nitride, it grew no metal, but nothing else either. For 7 precursors, its temperatures of decomposition were a mean 219 K from the published ones (42% of the absolute temperature; +162 K with its sign), or 120 K (23%; +40 K) if their carbon can become graphite, against 85 K for guessing their median. Many of the published ones are only upper bounds, and one is disputed. On the old cases, which are no test of the changes, it grew the metal in 19 of the 24 that did (RPBE in 4, and rev-vdW-DF2 in 2 if every adsorbate crowds every other), and wrongly in 3 of the 11 that didn't. It was off by 78 K (16%; +58 K) in 18 lowest reported temperatures of growth, against 47 K for guessing, and by 267 K (50%; +255 K) in 8 of decomposition, or 126 K (24%; +37 K) with graphite, against 86 K. Temperatures outside 50 to 650 °C count as those ends, and without graphite 9 of the 15 precursors didn't decompose below 650 °C. Most of the processes that grew the metal burn the ligands of Ru, Rh or Ir, and none confirms the model's growth from a chloride, or of a silicide or an aluminide. The model also missed our pass mark on published processes for Co, Cu, Ni, Pt, W and four nitrides, with no silicide or aluminide among them. They were listed beforehand, but the model was then changed after runs on closely related cycles, and a few weren't calculated. In rev-vdW-DF2 it grew the metal in 13 of 15 that did (7 if every adsorbate crowds every other, and 4 in RPBE), though two of those were only a Cu precursor's own decomposition. The count stayed at 13 until more of nitrogen's steps were added, which made it 14, but that came after these results had been seen, so the gain is no test. It grew the metal in just 2 of 12 more that had been set aside as poorer tests. It grew a conducting nitride in 2 of 10 that did, and only from 450 °C. Of 28 that gave an oxide, another nitride or nothing, it wrongly grew the conductor in 11 (4 with that crowding), and nothing in 14. With O₂ or O₃ as the only co-reactant, all 12 processes of Co, Cu, Ni and W really gave oxides, but it gave the metal in 7. It was off by a mean 122 K (23% of the absolute temperature; +89 K with its sign) in 11 lowest reported temperatures of growth, most of all on the nitrides, against 79 K for guessing their median. In 11 temperatures of decomposition, many only bounds and none on Cu or Ni, it was off by 264 K (51%; +264 K), or 135 K (26%; +84 K) with graphite, against 66 K. Those figures count as 650 °C the 2 that didn't grow below that, and the 7 that didn't decompose (1 with graphite)."], "members": [{"member": "CH3OH", "note": "None up to 923 K in rev-vdW-DF2, r²SCAN+rVV10, optB88-vdW and RPBE. The cycles already deposit from 323 K in rev-vdW-DF2 (solid C), 823 K in r²SCAN+rVV10 (solid C) and 323 K in optB88-vdW (solid C), and only the favouring of that solid keeps this from counting. How much of it would form wasn't calculated. At 600 °C in rev-vdW-DF2; 475 and 550 °C in optB88-vdW the deposit rises in step with the precursor's dose, though the precursor alone deposits almost nothing. That run has only the shared steps, and may crowd the precursor's own O, N or Si differently, so either result may be false. In the model all sites are alike, and each fragment and top has the best place that was found, so on this face every site can act as the step's edge, and the terraces have no paths of their own. As the precursor lands, a ligand already lets go of much of its hold on the metal, so its binding includes that, and its first barriers aren't those of the whole molecule. Whether a search finds such a form is partly chance, and can make similar precursors' binding differ by over 2 eV. The precursor's carbon has no sink in the model's main runs, so any that stays shuts the face, and limits the growth by assumption. A lack of deposition by the precursor alone, or a window's upper end, is therefore no sign that it's stable. In the other limit, if its carbon can also become graphite with no barrier, which may be too easy, the precursor alone first goes on depositing at 100 °C in rev-vdW-DF2. Only bare C atoms and chains become graphite, so any other fragments can jam the face, and delay that by over 100 K. Growth counts as self-limited at 100, 325 and 525 to 575 °C in rev-vdW-DF2; 200 to 300, 400 to 450 and 500 °C in optB88-vdW, though it's unlimited at a lower temperature. Only thresholds tell the two apart, so it may still rise in step with the dose. "}, {"member": "H2", "note": "None up to 923 K in RPBE. With shared crowding, none. The cycles already deposit from 323 K in rev-vdW-DF2 (solid C), 373 K in r²SCAN+rVV10 (solid C) and 323 K in optB88-vdW (solid C), and only the favouring of that solid keeps this from counting. How much of it would form wasn't calculated. At 350 °C rev-vdW-DF2 favours solid C after Rh(MeCp)(chd), by 0.86 eV an atom. The model keeps such atoms on top, for another dose to remove, so a real film may be less pure, or that solid. At 475 °C in optB88-vdW the deposit rises in step with the precursor's dose, though the precursor alone deposits almost nothing. That run has only the shared steps, and may crowd the precursor's own O, N or Si differently, so either result may be false. In the model all sites are alike, and each fragment and top has the best place that was found, so on this face every site can act as the step's edge, and the terraces have no paths of their own. As the precursor lands, a ligand already lets go of much of its hold on the metal, so its binding includes that, and its first barriers aren't those of the whole molecule. Whether a search finds such a form is partly chance, and can make similar precursors' binding differ by over 2 eV. The precursor's carbon has no sink in the model's main runs, so any that stays shuts the face, and limits the growth by assumption. A lack of deposition by the precursor alone, or a window's upper end, is therefore no sign that it's stable. In the other limit, if its carbon can also become graphite with no barrier, which may be too easy, the precursor alone first goes on depositing at 100 °C in rev-vdW-DF2. Only bare C atoms and chains become graphite, so any other fragments can jam the face, and delay that by over 100 K. Growth counts as self-limited at 300 to 600 °C in rev-vdW-DF2; 275 and 500 to 550 °C in optB88-vdW, though it's unlimited at a lower temperature. Only thresholds tell the two apart, so it may still rise in step with the dose. ", "rev-vdW-DF2": 373.0, "r²SCAN+rVV10": 398.0, "optB88-vdW": 723.0}, {"member": "H2O", "note": "With shared crowding, 898 K. The cycles already deposit from 323 K in rev-vdW-DF2 (solid C) and 323 K in optB88-vdW (solid C), and only the favouring of that solid keeps this from counting. How much of it would form wasn't calculated. At 325 °C rev-vdW-DF2 favours solid C after Rh(MeCp)(chd), by 0.87 eV an atom. The model keeps such atoms on top, for another dose to remove, so a real film may be less pure, or that solid. In the model all sites are alike, and each fragment and top has the best place that was found, so on this face every site can act as the step's edge, and the terraces have no paths of their own. As the precursor lands, a ligand already lets go of much of its hold on the metal, so its binding includes that, and its first barriers aren't those of the whole molecule. Whether a search finds such a form is partly chance, and can make similar precursors' binding differ by over 2 eV. The precursor's carbon has no sink in the model's main runs, so any that stays shuts the face, and limits the growth by assumption. A lack of deposition by the precursor alone, or a window's upper end, is therefore no sign that it's stable. In the other limit, if its carbon can also become graphite with no barrier, which may be too easy, the precursor alone first goes on depositing at 100 °C in rev-vdW-DF2. Only bare C atoms and chains become graphite, so any other fragments can jam the face, and delay that by over 100 K. Growth counts as self-limited at 250 to 275 and 350 to 600 °C in rev-vdW-DF2; 125 and 400 to 550 °C in optB88-vdW, though it's unlimited at a lower temperature. Only thresholds tell the two apart, so it may still rise in step with the dose.", "rev-vdW-DF2": 523.0, "r²SCAN+rVV10": 548.0, "optB88-vdW": 598.0, "RPBE": 723.0}, {"member": "HCOOH", "note": "With shared crowding, 573 K. The cycles already deposit from 373 K in rev-vdW-DF2 (solid C), 598 K in r²SCAN+rVV10 (solid C) and 348 K in optB88-vdW (solid C), and only the favouring of that solid keeps this from counting. How much of it would form wasn't calculated. At 375 °C rev-vdW-DF2 favours solid C after Rh(MeCp)(chd), by 0.83 eV an atom. The model keeps such atoms on top, for another dose to remove, so a real film may be less pure, or that solid. At 475 °C in optB88-vdW the deposit rises in step with the precursor's dose, though the precursor alone deposits almost nothing. That run has only the shared steps, and may crowd the precursor's own O, N or Si differently, so either result may be false. In the model all sites are alike, and each fragment and top has the best place that was found, so on this face every site can act as the step's edge, and the terraces have no paths of their own. As the precursor lands, a ligand already lets go of much of its hold on the metal, so its binding includes that, and its first barriers aren't those of the whole molecule. Whether a search finds such a form is partly chance, and can make similar precursors' binding differ by over 2 eV. The precursor's carbon has no sink in the model's main runs, so any that stays shuts the face, and limits the growth by assumption. A lack of deposition by the precursor alone, or a window's upper end, is therefore no sign that it's stable. In the other limit, if its carbon can also become graphite with no barrier, which may be too easy, the precursor alone first goes on depositing at 100 °C in rev-vdW-DF2. Only bare C atoms and chains become graphite, so any other fragments can jam the face, and delay that by over 100 K. Growth counts as self-limited at 300 to 600 °C in rev-vdW-DF2; 275 to 300 and 500 to 550 °C in optB88-vdW, though it's unlimited at a lower temperature. Only thresholds tell the two apart, so it may still rise in step with the dose. ", "rev-vdW-DF2": 598.0, "r²SCAN+rVV10": 623.0, "optB88-vdW": 698.0, "RPBE": 723.0}, {"member": "N2H4", "note": "With shared crowding, 748 K. The cycles already deposit from 323 K in rev-vdW-DF2 (solid C), 598 K in r²SCAN+rVV10 (solid C) and 323 K in optB88-vdW (solid C), and only the favouring of that solid keeps this from counting. How much of it would form wasn't calculated. At 375 °C rev-vdW-DF2 favours solid C after Rh(MeCp)(chd), by 0.83 eV an atom. The model keeps such atoms on top, for another dose to remove, so a real film may be less pure, or that solid. At 475 °C in optB88-vdW the deposit rises in step with the precursor's dose, though the precursor alone deposits almost nothing. That run has only the shared steps, and may crowd the precursor's own O, N or Si differently, so either result may be false. In the model all sites are alike, and each fragment and top has the best place that was found, so on this face every site can act as the step's edge, and the terraces have no paths of their own. As the precursor lands, a ligand already lets go of much of its hold on the metal, so its binding includes that, and its first barriers aren't those of the whole molecule. Whether a search finds such a form is partly chance, and can make similar precursors' binding differ by over 2 eV. The precursor's carbon has no sink in the model's main runs, so any that stays shuts the face, and limits the growth by assumption. A lack of deposition by the precursor alone, or a window's upper end, is therefore no sign that it's stable. In the other limit, if its carbon can also become graphite with no barrier, which may be too easy, the precursor alone first goes on depositing at 100 °C in rev-vdW-DF2. Only bare C atoms and chains become graphite, so any other fragments can jam the face, and delay that by over 100 K. Growth counts as self-limited at 300 to 600 °C in rev-vdW-DF2; 125, 275 and 500 to 550 °C in optB88-vdW, though it's unlimited at a lower temperature. Only thresholds tell the two apart, so it may still rise in step with the dose. ", "rev-vdW-DF2": 623.0, "r²SCAN+rVV10": 648.0, "optB88-vdW": 723.0, "RPBE": 898.0}, {"member": "NH3", "note": "With shared crowding, 923 K. The cycles already deposit from 323 K in rev-vdW-DF2 (solid C), 648 K in r²SCAN+rVV10 (solid C) and 323 K in optB88-vdW (solid C), and only the favouring of that solid keeps this from counting. How much of it would form wasn't calculated. At 400 °C rev-vdW-DF2 favours solid C after Rh(MeCp)(chd), by 0.81 eV an atom. The model keeps such atoms on top, for another dose to remove, so a real film may be less pure, or that solid. In the model all sites are alike, and each fragment and top has the best place that was found, so on this face every site can act as the step's edge, and the terraces have no paths of their own. As the precursor lands, a ligand already lets go of much of its hold on the metal, so its binding includes that, and its first barriers aren't those of the whole molecule. Whether a search finds such a form is partly chance, and can make similar precursors' binding differ by over 2 eV. The precursor's carbon has no sink in the model's main runs, so any that stays shuts the face, and limits the growth by assumption. A lack of deposition by the precursor alone, or a window's upper end, is therefore no sign that it's stable. In the other limit, if its carbon can also become graphite with no barrier, which may be too easy, the precursor alone first goes on depositing at 100 °C in rev-vdW-DF2. Only bare C atoms and chains become graphite, so any other fragments can jam the face, and delay that by over 100 K. Growth counts as self-limited at 100 to 125 and 325 to 600 °C in rev-vdW-DF2; 175, 300 and 475 to 550 °C in optB88-vdW, though it's unlimited at a lower temperature. Only thresholds tell the two apart, so it may still rise in step with the dose.", "rev-vdW-DF2": 648.0, "r²SCAN+rVV10": 673.0, "optB88-vdW": 748.0, "RPBE": 898.0}, {"member": "O2", "note": "None up to 923 K in RPBE. With shared crowding, 673 K. The cycles already deposit from 323 K in rev-vdW-DF2 (solid C) and 323 K in optB88-vdW (solid C), and only the favouring of that solid keeps this from counting. How much of it would form wasn't calculated. At 275 °C rev-vdW-DF2 favours solid C after Rh(MeCp)(chd), by 0.32 eV an atom; and RhO2 after O2, by 0.46 eV an atom. The model keeps such atoms on top, for another dose to remove, so a real film may be less pure, or that solid. In the model all sites are alike, and each fragment and top has the best place that was found, so on this face every site can act as the step's edge, and the terraces have no paths of their own. As the precursor lands, a ligand already lets go of much of its hold on the metal, so its binding includes that, and its first barriers aren't those of the whole molecule. Whether a search finds such a form is partly chance, and can make similar precursors' binding differ by over 2 eV. The precursor's carbon has no sink in the model's main runs, so any that stays shuts the face, and limits the growth by assumption. A lack of deposition by the precursor alone, or a window's upper end, is therefore no sign that it's stable. In the other limit, if its carbon can also become graphite with no barrier, which may be too easy, the precursor alone first goes on depositing at 100 °C in rev-vdW-DF2. Only bare C atoms and chains become graphite, so any other fragments can jam the face, and delay that by over 100 K. RhO2 leaves as fast as its vapour pressure in the model allows at 350 to 425 °C in RPBE. That rate is an upper bound, and the pressure can be several powers of ten off, so any etching, onset or end of growth there is unsure. Growth counts as self-limited at 275 to 300 and 375 to 550 °C in optB88-vdW, though it's unlimited at a lower temperature. Only thresholds tell the two apart, so it may still rise in step with the dose. Growth counts as self-limited at 375 to 450 °C in rev-vdW-DF2, but may not be saturated, since at up to 100 K less the deposit rises steeply with a longer dose. At 50 to 75 °C in rev-vdW-DF2; 50 °C in optB88-vdW the cycles don't settle, but swing, and their mean is given. Such swings need the model's uniform layer, and may not be real. Up to 400 °C the film is etched as RhO2 in only some functionals (375 to 400 °C in RPBE), so that may be their error. At 375 °C that gas's vapour pressure is about 1e-17 Pa in rev-vdW-DF2, 1e-23 Pa in r²SCAN+rVV10, 1e-18 Pa in optB88-vdW and 1e-5 Pa in RPBE. In rev-vdW-DF2 at 50 to 100 and 325 to 650 °C the cycles leave over 1.5 units of adsorbed oxide on each nm². It's crowded by its footprint, a rough rule on which the growth can depend strongly. Near or below the simulated amounts of O*, DFT's layers rebuild the face or react, so their saturation is unsure, and a real face may go on reacting.", "rev-vdW-DF2": 373.0, "r²SCAN+rVV10": 473.0, "optB88-vdW": 548.0}, {"member": "O2 and then H2", "note": "None up to 923 K in RPBE. With shared crowding, 498 K. The cycles already deposit from 323 K in rev-vdW-DF2 (solid C), 373 K in r²SCAN+rVV10 (solid C) and 323 K in optB88-vdW (solid C), and only the favouring of that solid keeps this from counting. How much of it would form wasn't calculated. At 250 °C rev-vdW-DF2 favours solid C after Rh(MeCp)(chd), by 0.93 eV an atom; and RhO2 after O2, by 0.48 eV an atom. The model keeps such atoms on top, for another dose to remove, so a real film may be less pure, or that solid. At 125 °C in rev-vdW-DF2; 475 °C in optB88-vdW the deposit rises in step with the precursor's dose, though the precursor alone deposits almost nothing. That run has only the shared steps, and may crowd the precursor's own O, N or Si differently, so either result may be false. In the model all sites are alike, and each fragment and top has the best place that was found, so on this face every site can act as the step's edge, and the terraces have no paths of their own. As the precursor lands, a ligand already lets go of much of its hold on the metal, so its binding includes that, and its first barriers aren't those of the whole molecule. Whether a search finds such a form is partly chance, and can make similar precursors' binding differ by over 2 eV. The precursor's carbon has no sink in the model's main runs, so any that stays shuts the face, and limits the growth by assumption. A lack of deposition by the precursor alone, or a window's upper end, is therefore no sign that it's stable. In the other limit, if its carbon can also become graphite with no barrier, which may be too easy, the precursor alone first goes on depositing at 100 °C in rev-vdW-DF2. Only bare C atoms and chains become graphite, so any other fragments can jam the face, and delay that by over 100 K. RhO2 leaves as fast as its vapour pressure in the model allows at 350 to 425 °C in RPBE. That rate is an upper bound, and the pressure can be several powers of ten off, so any etching, onset or end of growth there is unsure. Growth counts as self-limited at 500 to 550 °C in optB88-vdW, though it's unlimited at a lower temperature. Only thresholds tell the two apart, so it may still rise in step with the dose. Growth counts as self-limited at 175 to 250 and 350 to 425 °C in rev-vdW-DF2, but may not be saturated, since at up to 100 K less the deposit rises steeply with a longer dose. At 50 °C in RPBE the cycles don't settle, but swing, and their mean is given. Such swings need the model's uniform layer, and may not be real. Up to 400 °C the film is etched as RhO2 in only some functionals (375 to 400 °C in RPBE), so that may be their error. At 375 °C that gas's vapour pressure is about 1e-17 Pa in rev-vdW-DF2, 1e-23 Pa in r²SCAN+rVV10, 1e-18 Pa in optB88-vdW and 1e-5 Pa in RPBE. Near or below the simulated amounts of O*, DFT's layers rebuild the face or react, so their saturation is unsure, and a real face may go on reacting.", "rev-vdW-DF2": 373.0, "r²SCAN+rVV10": 398.0, "optB88-vdW": 398.0}, {"member": "O3", "note": "None up to 923 K in RPBE. With shared crowding, 648 K. The cycles already deposit from 423 K in optB88-vdW (solid C), and only the favouring of that solid keeps this from counting. How much of it would form wasn't calculated. At 275 °C rev-vdW-DF2 favours solid C after Rh(MeCp)(chd), by 0.32 eV an atom; and RhO2 after O3, by 1.03 eV an atom. The model keeps such atoms on top, for another dose to remove, so a real film may be less pure, or that solid. In the model all sites are alike, and each fragment and top has the best place that was found, so on this face every site can act as the step's edge, and the terraces have no paths of their own. As the precursor lands, a ligand already lets go of much of its hold on the metal, so its binding includes that, and its first barriers aren't those of the whole molecule. Whether a search finds such a form is partly chance, and can make similar precursors' binding differ by over 2 eV. The precursor's carbon has no sink in the model's main runs, so any that stays shuts the face, and limits the growth by assumption. A lack of deposition by the precursor alone, or a window's upper end, is therefore no sign that it's stable. In the other limit, if its carbon can also become graphite with no barrier, which may be too easy, the precursor alone first goes on depositing at 100 °C in rev-vdW-DF2. Only bare C atoms and chains become graphite, so any other fragments can jam the face, and delay that by over 100 K. RhO2 leaves as fast as its vapour pressure in the model allows at 375 to 650 °C in RPBE. That rate is an upper bound, and the pressure can be several powers of ten off, so any etching, onset or end of growth there is unsure. Growth counts as self-limited at 275 to 300 and 375 to 550 °C in optB88-vdW, though it's unlimited at a lower temperature. Only thresholds tell the two apart, so it may still rise in step with the dose. Growth counts as self-limited at 375 to 450 °C in rev-vdW-DF2, but may not be saturated, since at up to 100 K less the deposit rises steeply with a longer dose. At 250 °C in RPBE the cycles don't settle, but swing, and their mean is given. Such swings need the model's uniform layer, and may not be real. Up to 400 °C the film is etched as RhO2 in only some functionals (375 to 400 °C in RPBE), so that may be their error. At 375 °C that gas's vapour pressure is about 1e-17 Pa in rev-vdW-DF2, 1e-23 Pa in r²SCAN+rVV10, 1e-18 Pa in optB88-vdW and 1e-5 Pa in RPBE. In rev-vdW-DF2 at 50 to 250 and 325 to 650 °C the cycles leave over 1.5 units of adsorbed oxide on each nm². It's crowded by its footprint, a rough rule on which the growth can depend strongly. Near or below the simulated amounts of O*, DFT's layers rebuild the face or react, so their saturation is unsure, and a real face may go on reacting.", "rev-vdW-DF2": 423.0, "r²SCAN+rVV10": 473.0, "optB88-vdW": 548.0}, {"member": "O3 and then H2", "note": "None up to 923 K in RPBE. Perhaps lower in rev-vdW-DF2. With shared crowding, 748 K. The cycles already deposit from 323 K in optB88-vdW (solid C), and only the favouring of that solid keeps this from counting. How much of it would form wasn't calculated. At 225 °C rev-vdW-DF2 favours solid C after Rh(MeCp)(chd), by 0.94 eV an atom; and RhO2 after O3, by 1.12 eV an atom. The model keeps such atoms on top, for another dose to remove, so a real film may be less pure, or that solid. At 125 °C in rev-vdW-DF2; 475 °C in optB88-vdW the deposit rises in step with the precursor's dose, though the precursor alone deposits almost nothing. That run has only the shared steps, and may crowd the precursor's own O, N or Si differently, so either result may be false. In the model all sites are alike, and each fragment and top has the best place that was found, so on this face every site can act as the step's edge, and the terraces have no paths of their own. As the precursor lands, a ligand already lets go of much of its hold on the metal, so its binding includes that, and its first barriers aren't those of the whole molecule. Whether a search finds such a form is partly chance, and can make similar precursors' binding differ by over 2 eV. The precursor's carbon has no sink in the model's main runs, so any that stays shuts the face, and limits the growth by assumption. A lack of deposition by the precursor alone, or a window's upper end, is therefore no sign that it's stable. In the other limit, if its carbon can also become graphite with no barrier, which may be too easy, the precursor alone first goes on depositing at 100 °C in rev-vdW-DF2. Only bare C atoms and chains become graphite, so any other fragments can jam the face, and delay that by over 100 K. RhO2 leaves as fast as its vapour pressure in the model allows at 375 to 650 °C in RPBE. That rate is an upper bound, and the pressure can be several powers of ten off, so any etching, onset or end of growth there is unsure. Growth counts as self-limited at 500 to 550 °C in optB88-vdW, though it's unlimited at a lower temperature. Only thresholds tell the two apart, so it may still rise in step with the dose. Growth counts as self-limited at 175 to 250 and 350 to 425 °C in rev-vdW-DF2, but may not be saturated, since at up to 100 K less the deposit rises steeply with a longer dose. At 150 °C in optB88-vdW the cycles don't settle, but swing, and their mean is given. Such swings need the model's uniform layer, and may not be real. Up to 400 °C the film is etched as RhO2 in only some functionals (375 to 400 °C in RPBE), so that may be their error. At 375 °C that gas's vapour pressure is about 1e-17 Pa in rev-vdW-DF2, 1e-23 Pa in r²SCAN+rVV10, 1e-18 Pa in optB88-vdW and 1e-5 Pa in RPBE. Near or below the simulated amounts of O*, DFT's layers rebuild the face or react, so their saturation is unsure, and a real face may go on reacting.", "rev-vdW-DF2": 323.0, "r²SCAN+rVV10": 373.0, "optB88-vdW": 398.0}], "agreement": {"margin": 25.0, "all methods but RPBE": {"on_each_member's_sign": {"agree": 9, "disagree": 0}, "on_each_pair's_order": {"agree": 23, "disagree": 3, "too_close_to_tell": 10}}, "all methods": {"on_each_member's_sign": {"agree": 9, "disagree": 0}, "on_each_pair's_order": {"agree": 22, "disagree": 3, "too_close_to_tell": 11}}, "r²SCAN+rVV10 against rev-vdW-DF2": {"on_each_member's_sign": {"agree": 9, "disagree": 0}, "on_each_pair's_order": {"agree": 28, "disagree": 0, "too_close_to_tell": 8}, "mean_difference": 38.9, "mean_absolute_difference_as_percent_of_the_mean_size": 8.2, "mean_absolute_difference_in_changes_between_members_as_percent_of_their_mean_size": 16.0}, "optB88-vdW against rev-vdW-DF2": {"on_each_member's_sign": {"agree": 9, "disagree": 0}, "on_each_pair's_order": {"agree": 24, "disagree": 2, "too_close_to_tell": 10}, "mean_difference": 125.0, "mean_absolute_difference_as_percent_of_the_mean_size": 26.4, "mean_absolute_difference_in_changes_between_members_as_percent_of_their_mean_size": 64.2}, "RPBE against rev-vdW-DF2": {"on_each_member's_sign": {"agree": 4, "disagree": 0}, "on_each_pair's_order": {"agree": 3, "disagree": 0, "too_close_to_tell": 3}, "mean_difference": 212.0, "mean_absolute_difference_as_percent_of_the_mean_size": 35.5, "mean_absolute_difference_in_changes_between_members_as_percent_of_their_mean_size": 125.0}}}, {"quantity": "the width of the film's window of self-limited growth up to 400 °C, in K (25 for each temperature in it)", "methods_and_checks": ["Our own mean-field simulations of thermal ALD on one face of the film, every 25 °C from 50 to 650 °C, with rate constants from plane-wave DFT: rev-vdW-DF2's structures and vibrations, and each functional's single points. Doses are 10 Pa of the precursor for 2 s and 100 Pa of each co-reactant for 10 s. optB88-vdW is close kin to rev-vdW-DF2, and RPBE has no dispersion, which can give a molecule a false barrier to landing. The model has only the film's own surface and buries free carbon only where a quantity says so, so it can miss the decomposition that ends a real window. It assumes that by-products never return, so that an uphill cycle can run, that a dose of Si or B limits itself, and that just one layer of a compound film can react in a cycle, and mixes freely. It also assumes that H and a co-reactant's own species don't crowd the precursor's, though in DFT's layers they do. Many windows rest on that, so a note gives rev-vdW-DF2's value with shared crowding where it differs. Each cycle has its own list of steps, whose choice can change a carbon-bearing precursor's growth hundreds of times, and decide whether there is any. A full layer can jam, since a step's products need their whole size in it, which can give a false lack of growth. Growth can be very sensitive to those sizes: making one residue 7% smaller cut one cycle's a hundredfold, and giving fragments that differ only in H their own sizes, in place of one, moved some onsets by over 200 K, in several functionals alike. Growth counts as the film's where it's near its composition, the precursor doesn't go on depositing with its residues, and no one foreign solid stays favoured, with over one atom a nm² of its foreign elements on the face, through all the doses (in unlimited growth, the precursor's) of the last cycle, or of most of the last ones where they swing. One usually is after some dose, so a real film may be impure. Growth doesn't count as self-limited where a longer dose of the precursor, or of a co-reactant with Al or Zn, was found to raise the deposit steeply, to several layers. All four functionals put every checked deposition from a halide, a carbonyl or RuO4 too far uphill, by about half of its enthalpy's mean size, so a lack of growth, or etching, may be false even where they agree. This model missed our pass mark against published processes (70% of each outcome right, and temperatures within 50 K, better than guessing their median and 75% in order). So did an earlier version, whose cases guided its changes. It ran at its own doses, on flat faces, and is fitted to no case, but wasn't built blind to any. Growth counted, self-limited or not, at any temperature that the paper tried, unless one foreign solid stayed favoured. The figures are rev-vdW-DF2's. Its new cases are too few for a pass. Of 6 processes that grew the metal, it grew it in 3, but all of those are just old cases with one more dose. In 6 that grew an oxide or a nitride, it grew no metal, but nothing else either. For 7 precursors, its temperatures of decomposition were a mean 219 K from the published ones (42% of the absolute temperature; +162 K with its sign), or 120 K (23%; +40 K) if their carbon can become graphite, against 85 K for guessing their median. Many of the published ones are only upper bounds, and one is disputed. On the old cases, which are no test of the changes, it grew the metal in 19 of the 24 that did (RPBE in 4, and rev-vdW-DF2 in 2 if every adsorbate crowds every other), and wrongly in 3 of the 11 that didn't. It was off by 78 K (16%; +58 K) in 18 lowest reported temperatures of growth, against 47 K for guessing, and by 267 K (50%; +255 K) in 8 of decomposition, or 126 K (24%; +37 K) with graphite, against 86 K. Temperatures outside 50 to 650 °C count as those ends, and without graphite 9 of the 15 precursors didn't decompose below 650 °C. Most of the processes that grew the metal burn the ligands of Ru, Rh or Ir, and none confirms the model's growth from a chloride, or of a silicide or an aluminide. The model also missed our pass mark on published processes for Co, Cu, Ni, Pt, W and four nitrides, with no silicide or aluminide among them. They were listed beforehand, but the model was then changed after runs on closely related cycles, and a few weren't calculated. In rev-vdW-DF2 it grew the metal in 13 of 15 that did (7 if every adsorbate crowds every other, and 4 in RPBE), though two of those were only a Cu precursor's own decomposition. The count stayed at 13 until more of nitrogen's steps were added, which made it 14, but that came after these results had been seen, so the gain is no test. It grew the metal in just 2 of 12 more that had been set aside as poorer tests. It grew a conducting nitride in 2 of 10 that did, and only from 450 °C. Of 28 that gave an oxide, another nitride or nothing, it wrongly grew the conductor in 11 (4 with that crowding), and nothing in 14. With O₂ or O₃ as the only co-reactant, all 12 processes of Co, Cu, Ni and W really gave oxides, but it gave the metal in 7. It was off by a mean 122 K (23% of the absolute temperature; +89 K with its sign) in 11 lowest reported temperatures of growth, most of all on the nitrides, against 79 K for guessing their median. In 11 temperatures of decomposition, many only bounds and none on Cu or Ni, it was off by 264 K (51%; +264 K), or 135 K (26%; +84 K) with graphite, against 66 K. Those figures count as 650 °C the 2 that didn't grow below that, and the 7 that didn't decompose (1 with graphite)."], "members": [{"member": "CH3OH", "note": "At 600 °C in rev-vdW-DF2; 475 and 550 °C in optB88-vdW the deposit rises in step with the precursor's dose, though the precursor alone deposits almost nothing. That run has only the shared steps, and may crowd the precursor's own O, N or Si differently, so either result may be false. In the model all sites are alike, and each fragment and top has the best place that was found, so on this face every site can act as the step's edge, and the terraces have no paths of their own. As the precursor lands, a ligand already lets go of much of its hold on the metal, so its binding includes that, and its first barriers aren't those of the whole molecule. Whether a search finds such a form is partly chance, and can make similar precursors' binding differ by over 2 eV. The precursor's carbon has no sink in the model's main runs, so any that stays shuts the face, and limits the growth by assumption. A lack of deposition by the precursor alone, or a window's upper end, is therefore no sign that it's stable. In the other limit, if its carbon can also become graphite with no barrier, which may be too easy, the precursor alone first goes on depositing at 100 °C in rev-vdW-DF2. Only bare C atoms and chains become graphite, so any other fragments can jam the face, and delay that by over 100 K. Growth counts as self-limited at 100, 325 and 525 to 575 °C in rev-vdW-DF2; 200 to 300, 400 to 450 and 500 °C in optB88-vdW, though it's unlimited at a lower temperature. Only thresholds tell the two apart, so it may still rise in step with the dose. ", "rev-vdW-DF2": 0.0, "r²SCAN+rVV10": 0.0, "optB88-vdW": 0.0, "RPBE": 0.0}, {"member": "H2", "note": "With shared crowding, 0 K. The precursor's own deposition leaves 25 K of rev-vdW-DF2's window if its carbon can also become graphite with no barrier. At 350 °C rev-vdW-DF2 favours solid C after Rh(MeCp)(chd), by 0.86 eV an atom. The model keeps such atoms on top, for another dose to remove, so a real film may be less pure, or that solid. At 475 °C in optB88-vdW the deposit rises in step with the precursor's dose, though the precursor alone deposits almost nothing. That run has only the shared steps, and may crowd the precursor's own O, N or Si differently, so either result may be false. In the model all sites are alike, and each fragment and top has the best place that was found, so on this face every site can act as the step's edge, and the terraces have no paths of their own. As the precursor lands, a ligand already lets go of much of its hold on the metal, so its binding includes that, and its first barriers aren't those of the whole molecule. Whether a search finds such a form is partly chance, and can make similar precursors' binding differ by over 2 eV. The precursor's carbon has no sink in the model's main runs, so any that stays shuts the face, and limits the growth by assumption. A lack of deposition by the precursor alone, or a window's upper end, is therefore no sign that it's stable. In the other limit, if its carbon can also become graphite with no barrier, which may be too easy, the precursor alone first goes on depositing at 100 °C in rev-vdW-DF2. Only bare C atoms and chains become graphite, so any other fragments can jam the face, and delay that by over 100 K. Growth counts as self-limited at 300 to 600 °C in rev-vdW-DF2; 275 and 500 to 550 °C in optB88-vdW, though it's unlimited at a lower temperature. Only thresholds tell the two apart, so it may still rise in step with the dose. ", "rev-vdW-DF2": 150.0, "r²SCAN+rVV10": 150.0, "optB88-vdW": 0.0, "RPBE": 0.0}, {"member": "H2O", "note": "With shared crowding, 0 K. The precursor's own deposition leaves 0 K of rev-vdW-DF2's window if its carbon can also become graphite with no barrier. At 325 °C rev-vdW-DF2 favours solid C after Rh(MeCp)(chd), by 0.87 eV an atom. The model keeps such atoms on top, for another dose to remove, so a real film may be less pure, or that solid. In the model all sites are alike, and each fragment and top has the best place that was found, so on this face every site can act as the step's edge, and the terraces have no paths of their own. As the precursor lands, a ligand already lets go of much of its hold on the metal, so its binding includes that, and its first barriers aren't those of the whole molecule. Whether a search finds such a form is partly chance, and can make similar precursors' binding differ by over 2 eV. The precursor's carbon has no sink in the model's main runs, so any that stays shuts the face, and limits the growth by assumption. A lack of deposition by the precursor alone, or a window's upper end, is therefore no sign that it's stable. In the other limit, if its carbon can also become graphite with no barrier, which may be too easy, the precursor alone first goes on depositing at 100 °C in rev-vdW-DF2. Only bare C atoms and chains become graphite, so any other fragments can jam the face, and delay that by over 100 K. Growth counts as self-limited at 250 to 275 and 350 to 600 °C in rev-vdW-DF2; 125 and 400 to 550 °C in optB88-vdW, though it's unlimited at a lower temperature. Only thresholds tell the two apart, so it may still rise in step with the dose.", "rev-vdW-DF2": 125.0, "r²SCAN+rVV10": 150.0, "optB88-vdW": 25.0, "RPBE": 0.0}, {"member": "HCOOH", "note": "With shared crowding, 25 K. The precursor's own deposition leaves 0 K of rev-vdW-DF2's window if its carbon can also become graphite with no barrier. At 375 °C rev-vdW-DF2 favours solid C after Rh(MeCp)(chd), by 0.83 eV an atom. The model keeps such atoms on top, for another dose to remove, so a real film may be less pure, or that solid. At 475 °C in optB88-vdW the deposit rises in step with the precursor's dose, though the precursor alone deposits almost nothing. That run has only the shared steps, and may crowd the precursor's own O, N or Si differently, so either result may be false. In the model all sites are alike, and each fragment and top has the best place that was found, so on this face every site can act as the step's edge, and the terraces have no paths of their own. As the precursor lands, a ligand already lets go of much of its hold on the metal, so its binding includes that, and its first barriers aren't those of the whole molecule. Whether a search finds such a form is partly chance, and can make similar precursors' binding differ by over 2 eV. The precursor's carbon has no sink in the model's main runs, so any that stays shuts the face, and limits the growth by assumption. A lack of deposition by the precursor alone, or a window's upper end, is therefore no sign that it's stable. In the other limit, if its carbon can also become graphite with no barrier, which may be too easy, the precursor alone first goes on depositing at 100 °C in rev-vdW-DF2. Only bare C atoms and chains become graphite, so any other fragments can jam the face, and delay that by over 100 K. Growth counts as self-limited at 300 to 600 °C in rev-vdW-DF2; 275 to 300 and 500 to 550 °C in optB88-vdW, though it's unlimited at a lower temperature. Only thresholds tell the two apart, so it may still rise in step with the dose. ", "rev-vdW-DF2": 100.0, "r²SCAN+rVV10": 75.0, "optB88-vdW": 0.0, "RPBE": 0.0}, {"member": "N2H4", "note": "With shared crowding, 0 K. The precursor's own deposition leaves 0 K of rev-vdW-DF2's window if its carbon can also become graphite with no barrier. At 375 °C rev-vdW-DF2 favours solid C after Rh(MeCp)(chd), by 0.83 eV an atom. The model keeps such atoms on top, for another dose to remove, so a real film may be less pure, or that solid. At 475 °C in optB88-vdW the deposit rises in step with the precursor's dose, though the precursor alone deposits almost nothing. That run has only the shared steps, and may crowd the precursor's own O, N or Si differently, so either result may be false. In the model all sites are alike, and each fragment and top has the best place that was found, so on this face every site can act as the step's edge, and the terraces have no paths of their own. As the precursor lands, a ligand already lets go of much of its hold on the metal, so its binding includes that, and its first barriers aren't those of the whole molecule. Whether a search finds such a form is partly chance, and can make similar precursors' binding differ by over 2 eV. The precursor's carbon has no sink in the model's main runs, so any that stays shuts the face, and limits the growth by assumption. A lack of deposition by the precursor alone, or a window's upper end, is therefore no sign that it's stable. In the other limit, if its carbon can also become graphite with no barrier, which may be too easy, the precursor alone first goes on depositing at 100 °C in rev-vdW-DF2. Only bare C atoms and chains become graphite, so any other fragments can jam the face, and delay that by over 100 K. Growth counts as self-limited at 300 to 600 °C in rev-vdW-DF2; 125, 275 and 500 to 550 °C in optB88-vdW, though it's unlimited at a lower temperature. Only thresholds tell the two apart, so it may still rise in step with the dose. ", "rev-vdW-DF2": 75.0, "r²SCAN+rVV10": 50.0, "optB88-vdW": 0.0, "RPBE": 0.0}, {"member": "NH3", "note": "With shared crowding, 0 K. The precursor's own deposition leaves 0 K of rev-vdW-DF2's window if its carbon can also become graphite with no barrier. At 400 °C rev-vdW-DF2 favours solid C after Rh(MeCp)(chd), by 0.81 eV an atom. The model keeps such atoms on top, for another dose to remove, so a real film may be less pure, or that solid. In the model all sites are alike, and each fragment and top has the best place that was found, so on this face every site can act as the step's edge, and the terraces have no paths of their own. As the precursor lands, a ligand already lets go of much of its hold on the metal, so its binding includes that, and its first barriers aren't those of the whole molecule. Whether a search finds such a form is partly chance, and can make similar precursors' binding differ by over 2 eV. The precursor's carbon has no sink in the model's main runs, so any that stays shuts the face, and limits the growth by assumption. A lack of deposition by the precursor alone, or a window's upper end, is therefore no sign that it's stable. In the other limit, if its carbon can also become graphite with no barrier, which may be too easy, the precursor alone first goes on depositing at 100 °C in rev-vdW-DF2. Only bare C atoms and chains become graphite, so any other fragments can jam the face, and delay that by over 100 K. Growth counts as self-limited at 100 to 125 and 325 to 600 °C in rev-vdW-DF2; 175, 300 and 475 to 550 °C in optB88-vdW, though it's unlimited at a lower temperature. Only thresholds tell the two apart, so it may still rise in step with the dose.", "rev-vdW-DF2": 50.0, "r²SCAN+rVV10": 25.0, "optB88-vdW": 0.0, "RPBE": 0.0}, {"member": "O2", "note": "With shared crowding, 0 K. The precursor's own deposition leaves 75 K of rev-vdW-DF2's window if its carbon can also become graphite with no barrier. At 275 °C rev-vdW-DF2 favours solid C after Rh(MeCp)(chd), by 0.32 eV an atom; and RhO2 after O2, by 0.46 eV an atom. The model keeps such atoms on top, for another dose to remove, so a real film may be less pure, or that solid. In the model all sites are alike, and each fragment and top has the best place that was found, so on this face every site can act as the step's edge, and the terraces have no paths of their own. As the precursor lands, a ligand already lets go of much of its hold on the metal, so its binding includes that, and its first barriers aren't those of the whole molecule. Whether a search finds such a form is partly chance, and can make similar precursors' binding differ by over 2 eV. The precursor's carbon has no sink in the model's main runs, so any that stays shuts the face, and limits the growth by assumption. A lack of deposition by the precursor alone, or a window's upper end, is therefore no sign that it's stable. In the other limit, if its carbon can also become graphite with no barrier, which may be too easy, the precursor alone first goes on depositing at 100 °C in rev-vdW-DF2. Only bare C atoms and chains become graphite, so any other fragments can jam the face, and delay that by over 100 K. RhO2 leaves as fast as its vapour pressure in the model allows at 350 to 425 °C in RPBE. That rate is an upper bound, and the pressure can be several powers of ten off, so any etching, onset or end of growth there is unsure. Growth counts as self-limited at 275 to 300 and 375 to 550 °C in optB88-vdW, though it's unlimited at a lower temperature. Only thresholds tell the two apart, so it may still rise in step with the dose. Growth counts as self-limited at 375 to 450 °C in rev-vdW-DF2, but may not be saturated, since at up to 100 K less the deposit rises steeply with a longer dose. At 50 to 75 °C in rev-vdW-DF2; 50 °C in optB88-vdW the cycles don't settle, but swing, and their mean is given. Such swings need the model's uniform layer, and may not be real. Up to 400 °C the film is etched as RhO2 in only some functionals (375 to 400 °C in RPBE), so that may be their error. At 375 °C that gas's vapour pressure is about 1e-17 Pa in rev-vdW-DF2, 1e-23 Pa in r²SCAN+rVV10, 1e-18 Pa in optB88-vdW and 1e-5 Pa in RPBE. In rev-vdW-DF2 at 50 to 100 and 325 to 650 °C the cycles leave over 1.5 units of adsorbed oxide on each nm². It's crowded by its footprint, a rough rule on which the growth can depend strongly. Near or below the simulated amounts of O*, DFT's layers rebuild the face or react, so their saturation is unsure, and a real face may go on reacting.", "rev-vdW-DF2": 250.0, "r²SCAN+rVV10": 225.0, "optB88-vdW": 100.0, "RPBE": 0.0}, {"member": "O2 and then H2", "note": "With shared crowding, 25 K. The precursor's own deposition leaves 75 K of rev-vdW-DF2's window if its carbon can also become graphite with no barrier. At 250 °C rev-vdW-DF2 favours solid C after Rh(MeCp)(chd), by 0.93 eV an atom; and RhO2 after O2, by 0.48 eV an atom. The model keeps such atoms on top, for another dose to remove, so a real film may be less pure, or that solid. At 125 °C in rev-vdW-DF2; 475 °C in optB88-vdW the deposit rises in step with the precursor's dose, though the precursor alone deposits almost nothing. That run has only the shared steps, and may crowd the precursor's own O, N or Si differently, so either result may be false. In the model all sites are alike, and each fragment and top has the best place that was found, so on this face every site can act as the step's edge, and the terraces have no paths of their own. As the precursor lands, a ligand already lets go of much of its hold on the metal, so its binding includes that, and its first barriers aren't those of the whole molecule. Whether a search finds such a form is partly chance, and can make similar precursors' binding differ by over 2 eV. The precursor's carbon has no sink in the model's main runs, so any that stays shuts the face, and limits the growth by assumption. A lack of deposition by the precursor alone, or a window's upper end, is therefore no sign that it's stable. In the other limit, if its carbon can also become graphite with no barrier, which may be too easy, the precursor alone first goes on depositing at 100 °C in rev-vdW-DF2. Only bare C atoms and chains become graphite, so any other fragments can jam the face, and delay that by over 100 K. RhO2 leaves as fast as its vapour pressure in the model allows at 350 to 425 °C in RPBE. That rate is an upper bound, and the pressure can be several powers of ten off, so any etching, onset or end of growth there is unsure. Growth counts as self-limited at 500 to 550 °C in optB88-vdW, though it's unlimited at a lower temperature. Only thresholds tell the two apart, so it may still rise in step with the dose. Growth counts as self-limited at 175 to 250 and 350 to 425 °C in rev-vdW-DF2, but may not be saturated, since at up to 100 K less the deposit rises steeply with a longer dose. At 50 °C in RPBE the cycles don't settle, but swing, and their mean is given. Such swings need the model's uniform layer, and may not be real. Up to 400 °C the film is etched as RhO2 in only some functionals (375 to 400 °C in RPBE), so that may be their error. At 375 °C that gas's vapour pressure is about 1e-17 Pa in rev-vdW-DF2, 1e-23 Pa in r²SCAN+rVV10, 1e-18 Pa in optB88-vdW and 1e-5 Pa in RPBE. Near or below the simulated amounts of O*, DFT's layers rebuild the face or react, so their saturation is unsure, and a real face may go on reacting.", "rev-vdW-DF2": 200.0, "r²SCAN+rVV10": 250.0, "optB88-vdW": 0.0, "RPBE": 0.0}, {"member": "O3", "note": "With shared crowding, 0 K. The precursor's own deposition leaves 100 K of rev-vdW-DF2's window if its carbon can also become graphite with no barrier. At 275 °C rev-vdW-DF2 favours solid C after Rh(MeCp)(chd), by 0.32 eV an atom; and RhO2 after O3, by 1.03 eV an atom. The model keeps such atoms on top, for another dose to remove, so a real film may be less pure, or that solid. In the model all sites are alike, and each fragment and top has the best place that was found, so on this face every site can act as the step's edge, and the terraces have no paths of their own. As the precursor lands, a ligand already lets go of much of its hold on the metal, so its binding includes that, and its first barriers aren't those of the whole molecule. Whether a search finds such a form is partly chance, and can make similar precursors' binding differ by over 2 eV. The precursor's carbon has no sink in the model's main runs, so any that stays shuts the face, and limits the growth by assumption. A lack of deposition by the precursor alone, or a window's upper end, is therefore no sign that it's stable. In the other limit, if its carbon can also become graphite with no barrier, which may be too easy, the precursor alone first goes on depositing at 100 °C in rev-vdW-DF2. Only bare C atoms and chains become graphite, so any other fragments can jam the face, and delay that by over 100 K. RhO2 leaves as fast as its vapour pressure in the model allows at 375 to 650 °C in RPBE. That rate is an upper bound, and the pressure can be several powers of ten off, so any etching, onset or end of growth there is unsure. Growth counts as self-limited at 275 to 300 and 375 to 550 °C in optB88-vdW, though it's unlimited at a lower temperature. Only thresholds tell the two apart, so it may still rise in step with the dose. Growth counts as self-limited at 375 to 450 °C in rev-vdW-DF2, but may not be saturated, since at up to 100 K less the deposit rises steeply with a longer dose. At 250 °C in RPBE the cycles don't settle, but swing, and their mean is given. Such swings need the model's uniform layer, and may not be real. Up to 400 °C the film is etched as RhO2 in only some functionals (375 to 400 °C in RPBE), so that may be their error. At 375 °C that gas's vapour pressure is about 1e-17 Pa in rev-vdW-DF2, 1e-23 Pa in r²SCAN+rVV10, 1e-18 Pa in optB88-vdW and 1e-5 Pa in RPBE. In rev-vdW-DF2 at 50 to 250 and 325 to 650 °C the cycles leave over 1.5 units of adsorbed oxide on each nm². It's crowded by its footprint, a rough rule on which the growth can depend strongly. Near or below the simulated amounts of O*, DFT's layers rebuild the face or react, so their saturation is unsure, and a real face may go on reacting.", "rev-vdW-DF2": 250.0, "r²SCAN+rVV10": 225.0, "optB88-vdW": 100.0, "RPBE": 0.0}, {"member": "O3 and then H2", "note": "With shared crowding, 0 K. The precursor's own deposition leaves 125 K of rev-vdW-DF2's window if its carbon can also become graphite with no barrier. At 225 °C rev-vdW-DF2 favours solid C after Rh(MeCp)(chd), by 0.94 eV an atom; and RhO2 after O3, by 1.12 eV an atom. The model keeps such atoms on top, for another dose to remove, so a real film may be less pure, or that solid. At 125 °C in rev-vdW-DF2; 475 °C in optB88-vdW the deposit rises in step with the precursor's dose, though the precursor alone deposits almost nothing. That run has only the shared steps, and may crowd the precursor's own O, N or Si differently, so either result may be false. In the model all sites are alike, and each fragment and top has the best place that was found, so on this face every site can act as the step's edge, and the terraces have no paths of their own. As the precursor lands, a ligand already lets go of much of its hold on the metal, so its binding includes that, and its first barriers aren't those of the whole molecule. Whether a search finds such a form is partly chance, and can make similar precursors' binding differ by over 2 eV. The precursor's carbon has no sink in the model's main runs, so any that stays shuts the face, and limits the growth by assumption. A lack of deposition by the precursor alone, or a window's upper end, is therefore no sign that it's stable. In the other limit, if its carbon can also become graphite with no barrier, which may be too easy, the precursor alone first goes on depositing at 100 °C in rev-vdW-DF2. Only bare C atoms and chains become graphite, so any other fragments can jam the face, and delay that by over 100 K. RhO2 leaves as fast as its vapour pressure in the model allows at 375 to 650 °C in RPBE. That rate is an upper bound, and the pressure can be several powers of ten off, so any etching, onset or end of growth there is unsure. Growth counts as self-limited at 500 to 550 °C in optB88-vdW, though it's unlimited at a lower temperature. Only thresholds tell the two apart, so it may still rise in step with the dose. Growth counts as self-limited at 175 to 250 and 350 to 425 °C in rev-vdW-DF2, but may not be saturated, since at up to 100 K less the deposit rises steeply with a longer dose. At 150 °C in optB88-vdW the cycles don't settle, but swing, and their mean is given. Such swings need the model's uniform layer, and may not be real. Up to 400 °C the film is etched as RhO2 in only some functionals (375 to 400 °C in RPBE), so that may be their error. At 375 °C that gas's vapour pressure is about 1e-17 Pa in rev-vdW-DF2, 1e-23 Pa in r²SCAN+rVV10, 1e-18 Pa in optB88-vdW and 1e-5 Pa in RPBE. Near or below the simulated amounts of O*, DFT's layers rebuild the face or react, so their saturation is unsure, and a real face may go on reacting.", "rev-vdW-DF2": 250.0, "r²SCAN+rVV10": 275.0, "optB88-vdW": 0.0, "RPBE": 0.0}], "agreement": {"margin": 25.0, "all methods but RPBE": {"on_each_member's_sign": {"agree": 2, "disagree": 0, "too_close_to_tell": 8}, "on_each_pair's_order": {"agree": 12, "disagree": 2, "too_close_to_tell": 31}}, "all methods": {"on_each_member's_sign": {"agree": 0, "disagree": 0, "too_close_to_tell": 10}, "on_each_pair's_order": {"agree": 0, "disagree": 2, "too_close_to_tell": 43}}, "r²SCAN+rVV10 against rev-vdW-DF2": {"on_each_member's_sign": {"agree": 8, "disagree": 0, "too_close_to_tell": 2}, "on_each_pair's_order": {"agree": 34, "disagree": 0, "too_close_to_tell": 11}, "mean_difference": -2.5, "mean_absolute_difference_as_percent_of_the_mean_size": 15.5, "mean_absolute_difference_in_changes_between_members_as_percent_of_their_mean_size": 28.4}, "optB88-vdW against rev-vdW-DF2": {"on_each_member's_sign": {"agree": 2, "disagree": 0, "too_close_to_tell": 8}, "on_each_pair's_order": {"agree": 14, "disagree": 0, "too_close_to_tell": 31}, "mean_difference": -122.0, "mean_absolute_difference_as_percent_of_the_mean_size": 84.5, "mean_absolute_difference_in_changes_between_members_as_percent_of_their_mean_size": 79.9}, "RPBE against rev-vdW-DF2": {"on_each_member's_sign": {"agree": 0, "disagree": 0, "too_close_to_tell": 10}, "on_each_pair's_order": {"agree": 0, "disagree": 0, "too_close_to_tell": 45}, "mean_difference": -145.0, "mean_absolute_difference_as_percent_of_the_mean_size": 100.0, "mean_absolute_difference_in_changes_between_members_as_percent_of_their_mean_size": 100.0}}}]}